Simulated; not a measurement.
{"material": "P6₃/mmc SrCuAs(10-10) on P4₂/mnm MnO₂(100)", "family": "junctions of semiconductors and insulators", "design": {"substrate": "MnO2", "film": "SrCuAs", "fit": 1}, "method": "One abrupt interface between two stoichiometric slabs in vacuum, at 0 K, with the film strained to the substrate. Indices are on the axes of each space group's standard setting. Each crystal was relaxed beforehand in r²SCAN+rVV10 in VASP. The learned potential PET-MAD ranked its faces and endings, and with D3 chose the arrangement, and but for magnetic metals and some other magnets set the film's thinning and inner displacements and each slab's far face, which DFT holds as they are. r²SCAN+rVV10 in our DFT code (PAW, 480 eV, dipole correction) relaxed up to 6 Å on each side of the interface, and the same atoms of each slab alone, for up to three pairs of endings. The values are those of the pair with the highest work of separation less the cost of its two cuts, which is the potential's less what the bare slabs gain in DFT. Band edges are those of the unstrained bulk crystals in HSE06, plus any spin–orbit shift from r²SCAN in VASP, lined up by the atoms' potentials in each slab's middle, and followed to the interface along any field there.", "check_against_measurements": {"summary": "The valence offsets were compared with published measurements on 103 pairs, whatever face was measured, and the conduction offsets on 40, many of them derived from measured gaps. They were 0.91 and 0.93 eV off (root mean square). Half of the valence offsets were within 0.38 eV, but 19 missed by over 1 eV, and the worst by 3.9 eV. Sorted afterwards, those with a face that is said to be made neutral by a partly filled plane, or with a warning of a field, did no better than predicting no change, and those with a gap of over 6 eV were about 1.2 eV off. The work and the dipole are unchecked. About a fifth of the library was added after this comparison: most of its magnets, ordered alloys and semimetals, every crystal of over 24 atoms, and those with Pr, Nd or a noble gas.", "properties": {"valence offset": {"bar": "missed, with a mean error in a change of 0.92 eV, against a bar of 0.35 and 1.76 for predicting no change", "least_change_taken_as_resolved": "0.95 eV"}, "conduction offset": {"bar": "missed, with a mean error in a change of 0.70 eV, against a bar of 0.35 and 1.42 for predicting no change", "least_change_taken_as_resolved": "0.95 eV"}}}, "warnings": ["HSE06 can miss a magnet's gap by over 1 eV. It makes those of iron(III)'s and chromium(III)'s oxides too wide, and those of manganese(II)'s compounds too narrow.", "Nothing tests how far the two crystals would react in time, or whether this interface could be grown. Other faces, endings or oxygen contents can give very different values."], "caution": "Some of these results are doubtful; see the notes after them.", "substrate": {"formula": "MnO2", "space_group": "P4_2/mnm", "lattice_lengths_A": [4.381, 4.381, 2.862], "face": "(100)", "cells_in_the_ending": 1, "outer_planes_before_relaxing": "O, Mn at 0.9 Å, O at 1.7 Å, O at 2.2 Å", "on_the_relaxed_bare_face": "each element's outermost atom lies at a depth of 0.0 Å for O and 0.9 Å for Mn", "space_group_note": "The group is that without the spins. The cell was relaxed in a magnetic order of lower symmetry.", "hse06_gap_eV": 1.77, "r2scan_rvv10_gap_without_spin_orbit_coupling_eV": 0.38, "spin_orbit_coupling_included": false, "bare_ionisation_energy_eV": 8.59, "bare_electron_affinity_eV": 6.82}, "film": {"formula": "SrCuAs", "space_group": "P6_3/mmc", "lattice_lengths_A": [4.242, 4.242, 8.512], "face": "(10-10)", "cells_in_the_ending": 1, "outer_planes_before_relaxing": "Cu, As at 1.2 Å, Sr₂ at 2.4 Å", "on_the_relaxed_bare_face": "each element's outermost atom lies at a depth of 0.0 Å for Cu, 0.8 Å for As and 2.0 Å for Sr", "note": "The lattice lengths are the unstrained crystal's, and the bare levels the strained film's.", "hse06_gap_eV": 0.52, "r2scan_rvv10_gap_without_spin_orbit_coupling_eV": 0.11, "spin_orbit_coupling_included": true, "bare_ionisation_energy_eV": 3.58, "bare_electron_affinity_eV": 3.06}, "fit": "1 cell of SrCuAs(10-10) on 3 of MnO₂(100), with [1-210] along [010], in 37.6 Å² and 126 atoms; the film is strained by +3.3% and +0.9% in the plane and −0.8% along its normal", "values": {"valence_offset_eV": 1.52, "conduction_offset_eV": 0.27, "work_of_separation_J_per_m2": 1.9, "shortest_distance_across_A": 1.78, "interface_dipole_eV": -3.49, "alignment": "staggered (type II), with the lower conduction edge in MnO₂ and the higher valence edge in SrCuAs"}, "standard_errors": {"valence_offset_eV": 0.2, "conduction_offset_eV": 0.2, "interface_dipole_eV": 0.2}, "definitions": {"valence_offset_eV": "The film's valence edge less the substrate's.", "conduction_offset_eV": "The film's conduction edge less the substrate's.", "work_of_separation_J_per_m2": "The energy to part the interface into two relaxed slabs, with the film still strained.", "shortest_distance_across_A": "The shortest distance between an atom of the substrate and one of the film.", "interface_dipole_eV": "How far joining raises the film's levels against the substrate's, from where a common vacuum level puts them.", "standard_errors": "Rough allowances for tied endings, a field in a slab, charge in r²SCAN's bands or a semimetal's gap on the k-mesh. They aren't statistical, and leave out the method's own error."}, "search": ["the learned potential PET-MAD, with D3's dispersion, relaxed 32 placings, and has a work of separation of 0.83 J/m² for this one", "MnO₂ ends, before relaxing and in one cell of its face, in O, Mn at 0.9 Å, O at 1.7 Å, O at 2.2 Å", "SrCuAs ends, before relaxing and in one cell of its face, in Cu, As at 1.2 Å, Sr₂ at 2.4 Å", "the potential has no spin, and was given Ge in place of Mn"], "other_endings": [], "bonding": "shortest distance across 1.78 Å (Cu–O, the film's atom first); contacts within 1.17 times their covalent radii and 0.7 Å of both atoms' shortest: Cu–O 5.3 per nm² at 1.78–1.94 Å, As–O 2.7 per nm² at 2.09 Å, Sr–O 5.3 per nm² at 2.37–2.39 Å", "magnetism": ["bulk MnO₂ is antiferromagnetic, with 2.7 µB on Mn, which came lowest from 7 collinear starts in VASP's r²SCAN before it was relaxed, by 5 meV for each magnetic atom; longer and non-collinear orders weren't tried, and the real crystal's may differ", "in our DFT code's spheres, which differ from VASP's, its magnetic atoms nearest the interface have 2.7 to 3.0 µB on Mn, against 2.4 µB on Mn at the bare face; inside the slab they have 2.4 µB on Mn", "MnO₂'s cells are counted as magnetic ones, and its slab's moments needn't cancel", "with spins started as in the bulk, the joined cell has 2.3 µB, and its parts 0.0"], "moments_of_the_structures_atoms_bohr_magnetons": [-0.03, -2.41, -0.03, 0.04, 2.38, 0.05, -0.04, -2.39, -0.05, 0.05, 2.4, 0.05, -0.05, -2.39, -0.05, 0.05, 2.4, 0.05, -0.05, -2.39, -0.05, 0.04, 2.42, 0.03, -0.05, -2.27, -0.02, 0.03, 2.96, 0.05, -0.03, -2.41, -0.03, 0.04, 2.38, 0.05, -0.04, -2.39, -0.05, 0.05, 2.4, 0.05, -0.05, -2.39, -0.05, 0.05, 2.4, 0.05, -0.05, -2.39, -0.04, 0.04, 2.42, 0.03, -0.06, -2.27, -0.03, 0.03, 3.0, 0.04, -0.03, -2.41, -0.03, 0.04, 2.38, 0.05, -0.04, -2.39, -0.05, 0.05, 2.4, 0.05, -0.05, -2.39, -0.05, 0.05, 2.4, 0.05, -0.05, -2.39, -0.05, 0.05, 2.42, 0.02, -0.06, -2.29, 0.01, 0.02, 2.69, -0.02, -0.0, -0.0, -0.0, -0.0, -0.0, -0.0, -0.0, -0.0, -0.0, -0.0, -0.0, -0.0, -0.0, -0.0, -0.0, -0.0, -0.0, -0.0, -0.0, -0.0, -0.0, -0.0, -0.0, -0.0, -0.0, -0.0, 0.0, 0.0, -0.01, -0.0, -0.0, -0.01, 0.0, 0.0, 0.0, 0.0], "structure": {"cell_A": [[0.0, 4.381, 0.0], [-8.587, 0.0, 0.0], [0.0, 0.0, 60.48]], "symbols": "O Mn O O Mn O O Mn O O Mn O O Mn O O Mn O O Mn O O Mn O O Mn O O Mn O O Mn O O Mn O O Mn O O Mn O O Mn O O Mn O O Mn O O Mn O O Mn O O Mn O O Mn O O Mn O O Mn O O Mn O O Mn O O Mn O O Mn O O Mn O O Mn O O Mn O Cu As Sr Sr Cu As Cu As Sr Sr Cu As Cu As Sr Sr Cu As Cu As Sr Sr Cu As Cu As Sr Sr Cu As Cu As Sr Sr As Cu", "substrate_atoms": 90, "positions_from_the_learned_potential_A": [[-5.73, 2.79, 7.32], [-4.3, 2.26, 8.29], [-5.72, 1.19, 9.06], [-4.29, 3.45, 9.69], [-5.72, 4.38, 10.5], [-4.29, 0.85, 11.35], [-5.73, 3.04, 11.86], [-4.29, 2.19, 12.71], [-5.72, 1.33, 13.57], [-4.29, 3.52, 14.05], [-5.72, 0.0, 14.9], [-4.29, 0.86, 15.76], [-5.72, 3.05, 16.24], [-4.29, 2.19, 17.09], [-5.72, 1.33, 17.95], [-4.29, 3.52, 18.43], [-5.72, 0.0, 19.28], [-4.29, 0.86, 20.14], [-5.72, 3.05, 20.62], [-4.29, 2.19, 21.47], [-5.72, 1.33, 22.33], [-4.29, 3.52, 22.81], [-5.72, 0.0, 23.66], [-4.29, 0.84, 24.55], [-5.73, 3.05, 25.07], [-4.29, 2.17, 25.86], [-5.72, 1.27, 26.72], [-4.28, 3.36, 27.34], [-5.7, 0.04, 28.05], [-4.31, 0.55, 29.13], [-2.86, 2.79, 7.32], [-1.43, 2.26, 8.29], [-2.86, 1.19, 9.06], [-1.43, 3.45, 9.69], [-2.86, 4.38, 10.5], [-1.43, 0.85, 11.35], [-2.86, 3.04, 11.86], [-1.43, 2.19, 12.71], [-2.86, 1.33, 13.57], [-1.43, 3.52, 14.05], [-2.86, 0.0, 14.9], [-1.43, 0.86, 15.76], [-2.86, 3.05, 16.24], [-1.43, 2.19, 17.09], [-2.86, 1.33, 17.95], [-1.43, 3.52, 18.43], [-2.86, 0.0, 19.28], [-1.43, 0.86, 20.14], [-2.86, 3.05, 20.62], [-1.43, 2.19, 21.47], [-2.86, 1.33, 22.33], [-1.43, 3.52, 22.81], [-2.86, 0.0, 23.66], [-1.43, 0.84, 24.55], [-2.86, 3.04, 25.07], [-1.44, 2.17, 25.86], [-2.86, 1.27, 26.75], [-1.44, 3.36, 27.34], [-2.86, 0.06, 28.1], [-1.42, 0.55, 29.13], [-0.0, 2.79, 7.32], [-7.16, 2.26, 8.29], [-8.59, 1.19, 9.06], [-7.16, 3.45, 9.69], [-8.59, 4.38, 10.5], [-7.16, 0.85, 11.35], [-0.0, 3.04, 11.86], [-7.16, 2.19, 12.71], [0.0, 1.33, 13.57], [-7.16, 3.52, 14.05], [0.0, 0.0, 14.9], [-7.16, 0.86, 15.76], [0.0, 3.05, 16.24], [-7.16, 2.19, 17.09], [0.0, 1.33, 17.95], [-7.16, 3.52, 18.43], [0.0, 0.0, 19.28], [-7.16, 0.86, 20.14], [0.0, 3.05, 20.62], [-7.16, 2.19, 21.47], [0.0, 1.33, 22.33], [-7.16, 3.52, 22.81], [0.0, 0.0, 23.66], [-7.16, 0.84, 24.55], [-8.59, 3.05, 25.07], [-7.16, 2.17, 25.87], [-0.01, 1.27, 26.72], [-7.16, 3.35, 27.37], [-0.02, 0.04, 28.05], [-7.16, 0.66, 29.0], [-2.84, 3.0, 53.16], [-2.84, 0.81, 52.38], [-0.67, 2.99, 51.1], [-5.01, 2.99, 51.1], [-2.84, 0.8, 49.95], [-7.14, 0.8, 50.01], [-7.13, 2.99, 48.75], [-2.84, 2.99, 48.76], [-0.69, 0.8, 47.54], [-4.99, 0.79, 47.54], [-2.84, 2.99, 46.32], [-7.14, 2.99, 46.32], [-7.13, 0.8, 45.12], [-2.84, 0.8, 45.12], [-0.69, 2.99, 43.89], [-4.99, 2.98, 43.9], [-2.84, 0.8, 42.68], [-7.14, 0.8, 42.68], [-7.13, 2.99, 41.47], [-2.84, 2.99, 41.47], [-0.69, 0.8, 40.25], [-4.99, 0.79, 40.25], [-2.84, 2.99, 39.03], [-7.14, 2.99, 39.03], [-7.13, 0.8, 37.83], [-2.84, 0.8, 37.83], [-0.71, 2.99, 36.6], [-4.97, 2.99, 36.6], [-2.84, 0.8, 35.36], [-7.13, 0.8, 35.43], [-7.13, 2.99, 34.27], [-2.85, 2.99, 34.15], [-0.71, 0.8, 32.94], [-4.98, 0.8, 32.93], [-7.14, 3.01, 31.91], [-7.15, 0.86, 30.96]], "relaxed_positions_A": [[-5.73, 2.79, 7.32], [-4.3, 2.26, 8.29], [-5.72, 1.19, 9.06], [-4.29, 3.45, 9.69], [-5.72, 4.38, 10.5], [-4.29, 0.85, 11.35], [-5.73, 3.04, 11.86], [-4.29, 2.19, 12.71], [-5.72, 1.33, 13.57], [-4.29, 3.52, 14.05], [-5.72, 0.0, 14.9], [-4.29, 0.86, 15.76], [-5.72, 3.05, 16.24], [-4.29, 2.19, 17.09], [-5.72, 1.33, 17.95], [-4.29, 3.52, 18.43], [-5.72, 0.0, 19.28], [-4.29, 0.86, 20.14], [-5.72, 3.05, 20.62], [-4.29, 2.19, 21.47], [-5.72, 1.33, 22.33], [-4.29, 3.52, 22.81], [-5.72, 0.0, 23.66], [-4.3, 0.87, 24.51], [-5.72, 3.1, 25.05], [-4.28, 2.16, 25.86], [-5.73, 1.32, 26.66], [-4.24, 3.35, 27.34], [-5.64, -0.08, 28.02], [-4.29, 0.62, 29.18], [-2.86, 2.79, 7.32], [-1.43, 2.26, 8.29], [-2.86, 1.19, 9.06], [-1.43, 3.45, 9.69], [-2.86, 4.38, 10.5], [-1.43, 0.85, 11.35], [-2.86, 3.04, 11.86], [-1.43, 2.19, 12.71], [-2.86, 1.33, 13.57], [-1.43, 3.52, 14.05], [-2.86, 0.0, 14.9], [-1.43, 0.86, 15.76], [-2.86, 3.05, 16.24], [-1.43, 2.19, 17.09], [-2.86, 1.33, 17.95], [-1.43, 3.52, 18.43], [-2.86, 0.0, 19.28], [-1.43, 0.86, 20.14], [-2.86, 3.05, 20.62], [-1.43, 2.19, 21.47], [-2.86, 1.33, 22.33], [-1.43, 3.52, 22.81], [-2.86, 0.0, 23.66], [-1.43, 0.87, 24.5], [-2.86, 3.08, 25.03], [-1.46, 2.17, 25.84], [-2.86, 1.27, 26.65], [-1.45, 3.35, 27.34], [-2.86, 0.07, 28.09], [-1.41, 0.67, 29.11], [-0.0, 2.79, 7.32], [-7.16, 2.26, 8.29], [-8.59, 1.19, 9.06], [-7.16, 3.45, 9.69], [-8.59, 4.38, 10.5], [-7.16, 0.85, 11.35], [-0.0, 3.04, 11.86], [-7.16, 2.19, 12.71], [0.0, 1.33, 13.57], [-7.16, 3.52, 14.05], [0.0, 0.0, 14.9], [-7.16, 0.86, 15.76], [0.0, 3.05, 16.24], [-7.16, 2.19, 17.09], [0.0, 1.33, 17.95], [-7.16, 3.52, 18.43], [0.0, 0.0, 19.28], [-7.16, 0.86, 20.14], [0.0, 3.05, 20.62], [-7.16, 2.19, 21.47], [0.0, 1.33, 22.33], [-7.16, 3.52, 22.81], [0.0, 0.0, 23.66], [-7.15, 0.89, 24.48], [-8.59, 3.08, 25.05], [-7.14, 2.16, 25.82], [0.01, 1.28, 26.67], [-7.18, 3.3, 27.37], [-0.09, -0.03, 27.97], [-7.17, 0.71, 28.98], [-2.91, 4.25, 51.67], [-2.9, 2.06, 50.89], [-0.73, 4.25, 49.61], [-5.07, 4.24, 49.61], [-2.9, 2.05, 48.46], [-7.2, 2.06, 48.52], [-7.19, 4.25, 47.26], [-2.9, 4.25, 47.27], [-0.76, 2.06, 46.05], [-5.05, 2.05, 46.05], [-2.9, 4.24, 44.83], [-7.2, 4.25, 44.83], [-7.19, 2.05, 43.62], [-2.9, 2.06, 43.62], [-0.76, 4.25, 42.4], [-5.05, 4.24, 42.4], [-2.9, 2.05, 41.18], [-7.2, 2.06, 41.18], [-7.19, 4.24, 39.98], [-2.9, 4.25, 39.98], [-0.76, 2.06, 38.76], [-5.05, 2.05, 38.76], [-2.9, 4.24, 37.54], [-7.2, 4.25, 37.54], [-7.19, 2.05, 36.34], [-2.9, 2.06, 36.34], [-0.82, 4.25, 35.09], [-4.99, 4.25, 35.09], [-2.91, 1.99, 33.83], [-7.19, 2.18, 33.92], [-7.2, 4.39, 32.99], [-2.91, 4.15, 32.71], [-0.97, 1.84, 31.14], [-4.87, 1.84, 31.13], [-7.25, 3.96, 30.74], [-7.23, 2.49, 29.13]], "largest_force_eV_per_A": 1.297}, "notes_on_the_results": {"warnings": ["In r²SCAN's narrower gaps the two crystals' bands overlap, so charge that passes between them may make the offsets too small.", "The crystals have begun to react or mix, and the values include that. These atoms have lost at least half of their shortest bonds to their own crystal, and are bonded to the other: 1 Cu of SrCuAs (from As to O).", "Relaxation hadn't settled in the joined cell (1.30 eV/Å)."]}, "run_times": ["structure search with the learned potential PET-MAD and D3 (126 atoms): 315 s on 16 vCPUs (AMD EPYC).", "r²SCAN+rVV10 potentials and edges of a bulk crystal in our DFT code, 2 runs (6 atoms): 7 to 8 s each on 16 vCPUs (AMD EPYC).", "HSE06 band edges of a bulk crystal in our DFT code, 2 runs (6 atoms): 10 to 12 s each on 16 vCPUs (AMD EPYC).", "r²SCAN+rVV10 relaxation of a slab in our DFT code, 4 runs (36 to 126 atoms): 97 to 3,938 s each on 16 vCPUs (Intel Xeon).", "r²SCAN+rVV10 relaxation of a slab in our DFT code (126 atoms): 4,529 s on 16 vCPUs (Intel Xeon).", "r²SCAN+rVV10 single point of a slab in our DFT code (126 atoms): 1,987 s on 60 vCPUs (Intel Xeon).", "r²SCAN+rVV10 single point of a slab in our DFT code, 2 runs (36 to 90 atoms): 36 to 161 s each on 16 vCPUs (AMD EPYC, Intel Xeon)."]}